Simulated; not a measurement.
{"material": "amorphous Si₅₂La₄₈ oxide", "family": "silicate, aluminate and oxynitride glasses", "design": {"Al": 0, "Mg": 0, "Sr": 0, "La": 48, "Y": 0, "Sc": 0, "Ta": 0, "Ti": 0, "nitrogen": 0}, "nominal_atomic_percent": {"Si": 18.84, "La": 17.39, "O": 63.77}, "method": "One small cell of this glass, which a learned potential quenched from the melt. r²SCAN in the DFT code relaxed the atoms without spin, in a cell whose volume the potential had set, and HSE06 was run on the result. A gap lies between a cell's highest filled and lowest empty levels at Γ, so tail and defect states count. The formation energy is from the elements' crystals and O₂ and N₂ molecules, with no correction. The quench is many orders of magnitude faster than any real melt's, and the glass has no hydrogen or pores, so a deposited film may be denser or lighter. This composition may crystallise or unmix when it is really melted.", "check_against_measurements": "None of these values has been checked against measurements.", "atoms_in_the_cell": {"La": 14, "O": 51, "Si": 15}, "shows_crystalline_order": false, "formation_energy_ev_per_atom": -3.364, "r2scan_gap_ev": 4.567, "hse06_gap_ev": 5.835, "relaxation": {"converged": true, "steps": 5, "energy_change_ev": -0.112, "largest_force_left_ev_per_angstrom": 0.058}, "structure_from_the_learned_potential": {"cubic_cell_side_angstrom": 10.568, "positions_angstrom": {"La": [[9.743, 10.204, 0.448], [0.533, 5.957, 9.851], [3.186, 9.377, 3.662], [5.016, 2.784, 4.444], [6.139, 7.132, 6.013], [7.781, 3.945, 9.216], [2.279, 1.888, 2.106], [8.436, 0.556, 7.298], [0.536, 3.705, 6.285], [10.095, 7.602, 5.825], [8.855, 3.298, 2.712], [4.358, 6.132, 9.328], [7.277, 10.027, 3.411], [5.805, 9.664, 9.891]], "O": [[6.655, 0.826, 5.516], [5.325, 6.399, 3.983], [2.101, 6.096, 2.521], [8.464, 3.033, 7.036], [8.224, 9.137, 9.485], [7.279, 6.385, 2.094], [9.402, 1.687, 9.282], [0.876, 5.559, 4.832], [0.63, 3.86, 2.8], [7.379, 2.983, 0.817], [10.124, 2.101, 4.857], [2.692, 5.096, 0.207], [3.843, 1.042, 3.56], [2.027, 8.015, 5.314], [0.73, 3.599, 8.705], [10.486, 9.73, 7.524], [6.415, 1.691, 8.852], [8.185, 7.582, 4.258], [5.191, 9.288, 5.122], [6.077, 9.816, 7.557], [1.716, 1.101, 7.334], [8.888, 8.569, 1.969], [9.764, 3.998, 0.083], [5.359, 4.015, 9.538], [7.404, 3.779, 4.589], [6.647, 4.94, 6.888], [8.166, 7.871, 7.175], [6.372, 7.36, 9.101], [1.327, 6.794, 7.619], [8.851, 6.406, 9.32], [6.428, 1.77, 2.842], [0.998, 8.086, 0.195], [3.653, 8.422, 10.064], [2.981, 3.153, 6.254], [9.321, 10.124, 4.963], [9.903, 6.125, 2.7], [7.149, 0.252, 0.918], [2.578, 9.94, 1.403], [3.654, 3.874, 2.519], [1.128, 0.245, 3.663], [2.6, 9.185, 7.474], [3.937, 6.936, 7.068], [9.172, 5.264, 6.029], [4.216, 0.893, 6.396], [5.621, 8.499, 2.317], [1.601, 10.227, 9.574], [4.997, 1.741, 0.43], [3.721, 2.071, 8.695], [0.7, 1.83, 0.428], [9.313, 0.889, 2.694], [4.662, 6.136, 1.46]], "Si": [[0.782, 5.412, 3.249], [2.272, 9.094, 0.051], [6.477, 1.716, 1.231], [3.281, 5.234, 1.728], [8.6, 7.175, 2.729], [2.495, 7.663, 6.834], [5.11, 2.419, 9.456], [7.896, 4.253, 6.073], [5.5, 10.47, 6.204], [7.972, 7.667, 8.784], [10.529, 2.737, 9.878], [10.193, 0.651, 4.106], [1.394, 10.168, 7.947], [5.731, 6.882, 2.509], [3.161, 1.861, 7.178]]}}, "structure_relaxed_by_dft": {"cubic_cell_side_angstrom": 10.568, "positions_angstrom": {"La": [[9.742, 10.201, 0.442], [0.496, 5.962, 9.921], [3.151, 9.412, 3.704], [5.034, 2.8, 4.453], [6.115, 7.108, 6.002], [7.776, 3.946, 9.169], [2.278, 1.914, 2.093], [8.45, 0.575, 7.273], [0.549, 3.722, 6.284], [10.083, 7.579, 5.829], [8.847, 3.338, 2.669], [4.315, 6.13, 9.323], [7.286, 10.028, 3.403], [5.77, 9.636, 9.904]], "O": [[6.657, 0.848, 5.523], [5.35, 6.405, 3.962], [2.117, 6.109, 2.527], [8.487, 3.013, 7.001], [8.192, 9.126, 9.482], [7.301, 6.354, 2.083], [9.358, 1.711, 9.284], [0.871, 5.576, 4.823], [0.648, 3.879, 2.769], [7.378, 2.972, 0.784], [10.166, 2.101, 4.857], [2.698, 5.088, 0.223], [3.826, 1.089, 3.576], [2.001, 8.015, 5.351], [0.654, 3.62, 8.715], [10.491, 9.725, 7.548], [6.421, 1.718, 8.817], [8.164, 7.58, 4.244], [5.213, 9.304, 5.098], [6.085, 9.814, 7.545], [1.729, 1.074, 7.338], [8.88, 8.563, 1.961], [9.746, 3.999, 0.131], [5.35, 4.015, 9.511], [7.437, 3.802, 4.569], [6.666, 4.909, 6.884], [8.15, 7.859, 7.169], [6.35, 7.339, 9.091], [1.351, 6.772, 7.673], [8.836, 6.403, 9.298], [6.436, 1.787, 2.827], [0.979, 8.116, 0.26], [3.628, 8.385, 10.076], [2.999, 3.14, 6.285], [9.315, 10.132, 4.945], [9.916, 6.145, 2.702], [7.14, 0.249, 0.911], [2.618, 9.96, 1.406], [3.663, 3.89, 2.543], [1.125, 0.212, 3.669], [2.606, 9.161, 7.509], [3.942, 6.934, 7.075], [9.184, 5.27, 6.053], [4.225, 0.882, 6.397], [5.668, 8.487, 2.262], [1.608, 10.219, 9.593], [5.005, 1.739, 0.419], [3.726, 2.038, 8.709], [0.677, 1.819, 0.413], [9.328, 0.908, 2.684], [4.667, 6.142, 1.446]], "Si": [[0.8, 5.419, 3.243], [2.271, 9.094, 0.08], [6.482, 1.714, 1.218], [3.294, 5.243, 1.738], [8.597, 7.169, 2.722], [2.493, 7.647, 6.858], [5.118, 2.42, 9.446], [7.916, 4.25, 6.059], [5.512, 10.47, 6.197], [7.951, 7.657, 8.775], [10.491, 2.744, 9.896], [10.201, 0.657, 4.102], [1.405, 10.15, 7.969], [5.751, 6.879, 2.484], [3.166, 1.834, 7.19]]}}, "run_times": ["a learned potential's quench at 7 K/ps in LAMMPS, 4 melts to a run, 4 runs (400 to 403 atoms): 2,447 to 3,189 s each on 4 vCPUs (AMD EPYC).", "a learned potential's quench of 6 small cells in LAMMPS (80 atoms): 154 s on 4 vCPUs (AMD EPYC).", "r²SCAN relaxation, 6 runs (80 atoms): 34 to 130 s each on 16 vCPUs (Intel Xeon).", "r²SCAN single point, 6 runs (80 atoms): 6 to 15 s each on 16 vCPUs (AMD EPYC, Intel Xeon).", "HSE06 single point, 6 runs (80 atoms): 22 to 50 s each on 16 vCPUs (Intel Xeon)."]}